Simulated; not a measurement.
{"material": "P6/mmm CoSn(0001) on I-42d CuPN₂(100)", "family": "metals on semiconductors and insulators", "design": {"substrate": "CuPN2", "film": "CoSn", "fit": 1}, "method": "One abrupt interface between two stoichiometric slabs in vacuum, at 0 K, with the film strained to the substrate. Indices are on the axes of each space group's standard setting. Each crystal was relaxed beforehand in r²SCAN+rVV10 in VASP. The learned potential PET-MAD ranked its faces and endings, and with D3 chose the arrangement, and but for magnetic metals and some other magnets set the film's thinning and inner displacements and each slab's far face, which DFT holds as they are. r²SCAN+rVV10 in our DFT code (PAW, 480 eV, dipole correction) relaxed up to 6 Å on each side of the interface, and the same atoms of each slab alone, for up to three pairs of endings. The values are those of the pair with the highest work of separation less the cost of its two cuts, which is the potential's less what the bare slabs gain in DFT. Band edges are those of the unstrained bulk crystals in HSE06, plus any spin–orbit shift from r²SCAN in VASP, lined up by the atoms' potentials in each slab's middle, and followed to the interface along any field there.", "check_against_measurements": {"summary": "The barriers were compared with published measurements on 249 pairs, whatever face was measured and with a pair's two barriers related by its measured gap, and were 0.45 eV off for electrons and 0.53 for holes (root mean square), with the largest misses on wide gaps. Their differences between two substrates under one metal beat predicting none, though for electrons only narrowly without the gaps of over 5 eV, but those between two metals on one substrate didn't: they were 0.44 eV off against 0.38, though 70% of those measured at 0.2 eV or more had the right sign. The works were compared with those of 62 pairs, mostly from liquid drops on ceramics or glass and then raised by 28% (the median by which the solid metals' calculated surface energies exceed their liquids' measured surface tensions), and were 0.76 J/m² too high on average, most of all on nitrides, SiC and diamond, and their differences were worse than predicting none (1.04 against 0.54 J/m²). The dipole is unchecked. Where two metals' barriers were calculated to differ by 0.65 eV or more, the measured difference was typically a third of that, so a ranking of metals is the calculation's, and may not hold in real contacts. The 25 electron barriers that were calculated at 0.6 eV or less, with 1.5 eV or more for holes, were 0.5 eV too low on average. About a fifth of the library was added after this comparison: most of its magnets, ordered alloys and semimetals, every crystal of over 24 atoms, and those with Pr, Nd or a noble gas. Eleven electron barriers with those metals, seven of them Cr's, were then 0.77 eV off, or 0.43 without Cr on BN, which was 2.2 eV too low. Three more were stopped unfinished.", "properties": {"electron barrier": {"bar": "missed, with an error in a change of substrate of 0.63 eV, against a bar of 0.40 and 1.31 for predicting no change", "least_change_taken_as_resolved": "0.65 eV"}, "hole barrier": {"bar": "missed, with an error in a change of substrate of 0.80 eV, against a bar of 0.40 and 1.71 for predicting no change", "least_change_taken_as_resolved": "0.8 eV"}}, "failed": {"a barrier's change between two metals on one substrate": "an error of 0.44 eV, against a bar of 0.40 and 0.38 for predicting no change", "work of separation": "an error in a change of 1.04 J/m², against a bar of 0.45 and 0.54 for predicting no change"}}, "warnings": ["CoSn is taken to have no magnetic order, and so has no spin here, whether or not r²SCAN would give it a moment.", "Nothing tests how far the two crystals would react in time, or whether this interface could be grown. Other faces, endings or oxygen contents can give very different values."], "caution": "Some of these results are doubtful; see the notes after them.", "substrate": {"formula": "CuPN2", "space_group": "I-42d", "lattice_lengths_A": [4.45, 4.45, 7.667], "face": "(100)", "cells_in_the_ending": 1, "outer_planes_before_relaxing": "CuP, N at 0.7 Å, N₂ at 1.1 Å, N at 1.5 Å (the cut goes through a plane of Cu₂P₂, and leaves it partly filled, with CuP)", "on_the_relaxed_bare_face": "each element's outermost atom lies at a depth of 0.0 Å for P, 0.6 Å for N and 0.7 Å for Cu", "hse06_gap_eV": 3.29, "r2scan_rvv10_gap_without_spin_orbit_coupling_eV": 2.12, "spin_orbit_coupling_included": true, "bare_ionisation_energy_eV": 6.51, "bare_electron_affinity_eV": 3.22}, "film": {"formula": "CoSn", "space_group": "P6/mmm", "lattice_lengths_A": [5.231, 5.231, 4.174], "face": "(0001)", "cells_in_the_ending": 1, "outer_planes_before_relaxing": "Co₃Sn, Sn₂ at 2.1 Å", "on_the_relaxed_bare_face": "each element's outermost atom lies at a depth of 0.0 Å for Sn and 0.4 Å for Co", "note": "The lattice lengths are the unstrained crystal's, and the bare levels the strained film's.", "bare_work_function_eV": 4.71}, "fit": "3 cells of CoSn(0001) on 2 of CuPN₂(100), with [01-10] along [011], in 68.2 Å² and 182 atoms; the film is strained by −1.8% and −2.3% in the plane and +1.2% along its normal", "values": {"electron_barrier_eV": 2.18, "hole_barrier_eV": 1.1, "work_of_separation_J_per_m2": 2.77, "shortest_distance_across_A": 1.9, "interface_dipole_eV": -0.7}, "standard_errors": {"electron_barrier_eV": 0.2, "hole_barrier_eV": 0.2, "interface_dipole_eV": 0.2}, "definitions": {"electron_barrier_eV": "The substrate's conduction edge less the Fermi level.", "hole_barrier_eV": "The Fermi level less the substrate's valence edge.", "work_of_separation_J_per_m2": "The energy to part the interface into two relaxed slabs, with the film still strained.", "shortest_distance_across_A": "The shortest distance between an atom of the substrate and one of the film.", "interface_dipole_eV": "How far joining raises the film's levels against the substrate's, from where a common vacuum level puts them.", "standard_errors": "Rough allowances for tied endings, a field in a slab, charge in r²SCAN's bands or a semimetal's gap on the k-mesh. They aren't statistical, and leave out the method's own error."}, "search": ["the learned potential PET-MAD, with D3's dispersion, relaxed 32 placings of 3 pairs of endings, and has a work of separation of 2.85 J/m² for this one", "CuPN₂ ends, before relaxing and in one cell of its face, in CuP, N at 0.7 Å, N₂ at 1.1 Å, N at 1.5 Å (the cut goes through a plane of Cu₂P₂, and leaves it partly filled, with CuP)", "CoSn ends, before relaxing and in one cell of its face, in Co₃Sn, Sn₂ at 2.1 Å"], "other_endings": ["in the same DFT with CoSn ending in Sn, Co₃Sn at 2.1 Å (the cut goes through a plane of Sn₂, and leaves it partly filled, with Sn), which ranks 0.29 J/m² behind: electron barrier 2.11 eV, hole barrier 1.18 eV, dipole −0.70 eV and work of separation 2.53 J/m², with a bare work function of 4.63 eV for CoSn and Sn–N nearest across (its joined cell's furthest atom, of Cu, moved 2.22 Å; less sure, for charge in r²SCAN's own bands, states deep in a bare slab's gap, a rearranged joined cell and the start of a reaction or of mixing)"], "bonding": "shortest distance across 1.90 Å (Co–N, the film's atom first); contacts within 1.17 times their covalent radii and 0.7 Å of both atoms' shortest: Co–N 4.4 per nm² at 1.90–2.14 Å, Co–P 7.3 per nm² at 2.08–2.39 Å, Co–Cu 14.7 per nm² at 2.23–2.99 Å, Sn–N 1.5 per nm² at 2.42 Å, Sn–P 1.5 per nm² at 2.79 Å, Sn–Cu 4.4 per nm² at 2.86–3.08 Å", "structure": {"cell_A": [[4.45, 7.667, 0.0], [-4.45, 7.667, 0.0], [0.0, 0.0, 43.2]], "symbols": "Cu P N N N N Cu Cu P P N N N N Cu Cu P P N N N N Cu Cu P P N N N N Cu Cu P P N N N N Cu Cu P P N N N N Cu Cu P P N N N N Cu Cu P P N N N N Cu P Cu P N N N N Cu Cu P P N N N N Cu Cu P P N N N N Cu Cu P P N N N N Cu Cu P P N N N N Cu Cu P P N N N N Cu Cu P P N N N N Cu Cu P P N N N N Cu P Sn Sn Co Co Co Sn Sn Sn Co Co Co Sn Sn Sn Co Co Co Sn Sn Sn Co Co Co Sn Sn Sn Co Co Co Sn Sn Sn Co Co Co Sn Sn Sn Co Co Co Sn Sn Sn Co Co Co Sn Sn Sn Co Co Co Sn", "substrate_atoms": 128, "positions_from_the_learned_potential_A": [[-0.63, 8.52, 7.2], [0.56, 11.43, 6.57], [-0.6, 10.48, 7.19], [0.88, 5.03, 7.61], [-2.89, 8.45, 7.59], [3.41, 6.77, 8.1], [-1.95, 11.6, 7.92], [0.78, 9.93, 8.55], [-2.24, 7.64, 8.81], [0.06, 13.46, 8.79], [1.16, 6.66, 9.67], [-1.46, 8.62, 9.94], [-0.73, 12.42, 9.83], [1.14, 2.89, 10.31], [0.01, 7.71, 10.98], [2.28, 5.67, 11.0], [-0.0, 11.5, 10.97], [-2.19, 9.59, 10.99], [-1.1, 10.56, 11.77], [0.74, 4.79, 12.11], [-2.96, 8.63, 12.11], [3.34, 6.71, 12.48], [2.22, 3.83, 13.22], [0.0, 9.58, 13.22], [-2.22, 7.67, 13.22], [0.0, 13.42, 13.22], [1.11, 6.71, 13.96], [-1.49, 8.63, 14.33], [-0.74, 12.46, 14.33], [1.11, 2.88, 14.71], [0.0, 7.67, 15.45], [2.22, 5.75, 15.45], [0.0, 11.5, 15.45], [-2.22, 9.58, 15.45], [-1.11, 10.54, 16.18], [0.74, 4.79, 16.56], [-2.96, 8.63, 16.56], [3.34, 6.71, 16.93], [2.22, 3.83, 17.67], [0.0, 9.58, 17.67], [-2.22, 7.67, 17.67], [0.0, 13.42, 17.67], [1.11, 6.71, 18.41], [-1.49, 8.63, 18.78], [-0.74, 12.46, 18.78], [1.13, 2.92, 19.11], [0.01, 7.69, 19.88], [2.16, 5.66, 19.92], [0.01, 11.5, 19.91], [-2.22, 9.64, 19.87], [-1.08, 10.53, 20.62], [0.71, 4.75, 21.06], [-3.01, 8.7, 20.92], [3.33, 6.69, 21.2], [-2.09, 11.61, 23.52], [-0.03, 9.73, 22.18], [-2.22, 7.69, 21.95], [0.0, 13.44, 22.07], [1.09, 6.72, 22.77], [-1.42, 8.58, 23.05], [-0.62, 12.72, 23.36], [1.02, 2.63, 23.79], [3.16, 6.63, 24.29], [-2.16, 9.27, 24.33], [3.82, 8.52, 7.2], [0.56, 3.77, 6.57], [-0.6, 2.81, 7.19], [0.88, 12.7, 7.61], [1.56, 8.45, 7.59], [-1.04, 6.77, 8.1], [-1.95, 3.93, 7.92], [0.78, 2.26, 8.55], [2.21, 7.64, 8.81], [0.06, 5.79, 8.79], [-3.29, 6.66, 9.67], [2.99, 8.62, 9.94], [-0.73, 4.75, 9.83], [1.14, 10.56, 10.31], [0.01, 0.05, 10.98], [-2.17, 5.67, 11.0], [-0.0, 3.83, 10.97], [2.26, 9.59, 10.99], [-1.1, 2.89, 11.77], [0.74, 12.46, 12.11], [1.49, 8.63, 12.11], [-1.11, 6.71, 12.48], [-2.22, 3.83, 13.22], [0.0, 1.92, 13.22], [2.22, 7.67, 13.22], [0.0, 5.75, 13.22], [-3.34, 6.71, 13.96], [2.96, 8.63, 14.33], [-0.74, 4.79, 14.33], [1.11, 10.54, 14.71], [0.0, 0.0, 15.45], [-2.22, 5.75, 15.45], [0.0, 3.83, 15.45], [2.22, 9.58, 15.45], [-1.11, 2.88, 16.18], [0.74, 12.46, 16.56], [1.49, 8.63, 16.56], [-1.11, 6.71, 16.93], [-2.22, 3.83, 17.67], [0.0, 1.92, 17.67], [2.22, 7.67, 17.67], [0.0, 5.75, 17.67], [-3.34, 6.71, 18.41], [2.96, 8.63, 18.78], [-0.74, 4.79, 18.78], [1.13, 10.56, 19.12], [0.0, 0.05, 19.87], [-2.25, 5.68, 19.9], [-0.0, 3.84, 19.93], [2.23, 9.62, 19.9], [-1.09, 2.85, 20.63], [0.75, 12.43, 21.01], [1.45, 8.68, 20.98], [-1.11, 6.69, 21.23], [-2.17, 3.77, 23.6], [-0.12, 2.17, 22.29], [2.19, 7.6, 22.0], [-0.04, 5.75, 22.15], [-3.35, 6.81, 22.66], [3.03, 8.42, 23.17], [-0.77, 5.01, 23.41], [0.89, 10.01, 23.84], [-2.41, 6.24, 24.24], [2.17, 9.15, 24.4], [1.73, 9.21, 36.63], [-1.23, 9.21, 36.63], [-1.97, 7.94, 34.47], [-1.97, 10.49, 34.47], [0.25, 9.21, 34.46], [0.25, 11.77, 34.52], [1.73, 9.21, 32.36], [-1.23, 9.21, 32.36], [-1.96, 7.95, 30.23], [-1.96, 10.48, 30.25], [0.25, 9.22, 30.24], [0.25, 11.77, 30.25], [1.68, 9.26, 28.1], [-1.19, 9.25, 28.07], [-2.04, 7.98, 26.01], [-1.99, 10.61, 26.02], [0.23, 9.39, 25.76], [0.25, 11.93, 25.57], [1.73, 4.1, 36.63], [-1.23, 4.1, 36.63], [2.48, 10.49, 34.47], [-1.97, 5.38, 34.47], [0.25, 4.1, 34.46], [0.25, 6.66, 34.52], [1.73, 4.1, 32.36], [-1.23, 4.1, 32.36], [2.46, 10.48, 30.26], [-1.98, 5.38, 30.3], [0.26, 4.09, 30.25], [0.25, 6.66, 30.25], [1.72, 4.11, 28.18], [-1.2, 4.08, 28.21], [2.63, 10.53, 26.01], [-1.87, 5.3, 26.21], [0.19, 3.99, 24.86], [0.21, 6.67, 25.73], [-2.72, 6.66, 36.63], [3.22, 6.66, 36.63], [2.48, 5.38, 34.47], [2.48, 7.93, 34.47], [0.25, 14.32, 34.46], [0.25, 1.54, 34.52], [-2.72, 6.66, 32.36], [3.22, 6.66, 32.36], [2.48, 5.38, 30.29], [2.46, 7.94, 30.25], [0.25, 14.33, 30.26], [0.25, 1.54, 30.24], [-2.68, 6.63, 28.18], [3.19, 6.63, 28.18], [2.37, 5.35, 26.12], [2.39, 7.93, 26.09], [0.25, 14.35, 26.19], [0.23, 1.55, 26.28]], "relaxed_positions_A": [[-0.63, 8.52, 7.2], [0.56, 11.43, 6.57], [-0.6, 10.48, 7.19], [0.88, 5.03, 7.61], [-2.89, 8.45, 7.59], [3.41, 6.77, 8.1], [-1.95, 11.6, 7.92], [0.78, 9.93, 8.55], [-2.24, 7.64, 8.81], [0.06, 13.46, 8.79], [1.16, 6.66, 9.67], [-1.46, 8.62, 9.94], [-0.73, 12.42, 9.83], [1.14, 2.89, 10.31], [0.01, 7.71, 10.98], [2.28, 5.67, 11.0], [-0.0, 11.5, 10.97], [-2.19, 9.59, 10.99], [-1.1, 10.56, 11.77], [0.74, 4.79, 12.11], [-2.96, 8.63, 12.11], [3.34, 6.71, 12.48], [2.22, 3.83, 13.22], [0.0, 9.58, 13.22], [-2.22, 7.67, 13.22], [0.0, 13.42, 13.22], [1.11, 6.71, 13.96], [-1.49, 8.63, 14.33], [-0.74, 12.46, 14.33], [1.11, 2.88, 14.71], [0.0, 7.67, 15.45], [2.22, 5.75, 15.45], [0.0, 11.5, 15.45], [-2.22, 9.58, 15.45], [-1.11, 10.54, 16.18], [0.74, 4.79, 16.56], [-2.96, 8.63, 16.56], [3.34, 6.71, 16.93], [2.22, 3.83, 17.67], [0.0, 9.58, 17.67], [-2.22, 7.67, 17.67], [0.0, 13.42, 17.67], [1.11, 6.71, 18.41], [-1.49, 8.63, 18.78], [-0.74, 12.46, 18.78], [1.13, 2.93, 19.13], [0.02, 7.68, 19.89], [2.15, 5.67, 19.93], [0.01, 11.51, 19.91], [-2.21, 9.64, 19.88], [-1.07, 10.53, 20.63], [0.7, 4.76, 21.07], [-3.0, 8.69, 20.94], [3.32, 6.68, 21.24], [-2.1, 11.59, 23.56], [-0.03, 9.77, 22.21], [-2.23, 7.69, 21.98], [0.0, 13.44, 22.09], [1.09, 6.73, 22.8], [-1.42, 8.6, 23.06], [-0.62, 12.69, 23.38], [1.02, 2.58, 23.84], [3.12, 6.59, 24.34], [-2.12, 9.24, 24.39], [3.82, 8.52, 7.2], [0.56, 3.77, 6.57], [-0.6, 2.81, 7.19], [0.88, 12.7, 7.61], [1.56, 8.45, 7.59], [-1.04, 6.77, 8.1], [-1.95, 3.93, 7.92], [0.78, 2.26, 8.55], [2.21, 7.64, 8.81], [0.06, 5.79, 8.79], [-3.29, 6.66, 9.67], [2.99, 8.62, 9.94], [-0.73, 4.75, 9.83], [1.14, 10.56, 10.31], [0.01, 0.05, 10.98], [-2.17, 5.67, 11.0], [-0.0, 3.83, 10.97], [2.26, 9.59, 10.99], [-1.1, 2.89, 11.77], [0.74, 12.46, 12.11], [1.49, 8.63, 12.11], [-1.11, 6.71, 12.48], [-2.22, 3.83, 13.22], [0.0, 1.92, 13.22], [2.22, 7.67, 13.22], [0.0, 5.75, 13.22], [-3.34, 6.71, 13.96], [2.96, 8.63, 14.33], [-0.74, 4.79, 14.33], [1.11, 10.54, 14.71], [0.0, 0.0, 15.45], [-2.22, 5.75, 15.45], [0.0, 3.83, 15.45], [2.22, 9.58, 15.45], [-1.11, 2.88, 16.18], [0.74, 12.46, 16.56], [1.49, 8.63, 16.56], [-1.11, 6.71, 16.93], [-2.22, 3.83, 17.67], [0.0, 1.92, 17.67], [2.22, 7.67, 17.67], [0.0, 5.75, 17.67], [-3.34, 6.71, 18.41], [2.96, 8.63, 18.78], [-0.74, 4.79, 18.78], [1.13, 10.56, 19.13], [0.01, 0.03, 19.88], [-2.25, 5.69, 19.91], [-0.01, 3.84, 19.94], [2.24, 9.61, 19.9], [-1.08, 2.84, 20.65], [0.74, 12.44, 21.02], [1.46, 8.67, 21.0], [-1.12, 6.69, 21.27], [-2.17, 3.74, 23.61], [-0.07, 2.11, 22.29], [2.19, 7.6, 22.03], [-0.04, 5.75, 22.17], [-3.35, 6.8, 22.7], [3.03, 8.43, 23.18], [-0.78, 5.01, 23.44], [0.91, 9.98, 23.87], [-2.34, 6.22, 24.27], [2.18, 9.11, 24.44], [1.72, 9.21, 36.68], [-1.24, 9.21, 36.68], [-1.98, 7.93, 34.51], [-1.98, 10.49, 34.51], [0.24, 9.21, 34.51], [0.24, 11.76, 34.57], [1.73, 9.21, 32.41], [-1.24, 9.21, 32.41], [-1.97, 7.95, 30.28], [-1.96, 10.48, 30.31], [0.24, 9.21, 30.28], [0.24, 11.77, 30.29], [1.68, 9.25, 28.14], [-1.2, 9.25, 28.12], [-2.04, 7.96, 26.05], [-1.96, 10.63, 26.07], [0.23, 9.38, 25.8], [0.23, 11.96, 25.53], [1.72, 4.1, 36.68], [-1.24, 4.1, 36.68], [2.47, 10.49, 34.51], [-1.98, 5.37, 34.51], [0.24, 4.1, 34.51], [0.24, 6.65, 34.57], [1.73, 4.1, 32.41], [-1.24, 4.1, 32.41], [2.44, 10.48, 30.31], [-1.99, 5.37, 30.34], [0.24, 4.09, 30.29], [0.24, 6.65, 30.29], [1.72, 4.09, 28.24], [-1.22, 4.07, 28.25], [2.62, 10.54, 26.01], [-1.89, 5.31, 26.26], [0.2, 3.98, 24.84], [0.21, 6.64, 25.74], [-2.73, 6.65, 36.68], [3.21, 6.65, 36.68], [2.47, 5.38, 34.51], [2.47, 7.93, 34.51], [0.24, 14.32, 34.51], [0.24, 1.54, 34.57], [-2.72, 6.65, 32.41], [3.21, 6.65, 32.41], [2.47, 5.38, 30.33], [2.45, 7.94, 30.3], [0.24, 14.32, 30.3], [0.24, 1.54, 30.29], [-2.7, 6.64, 28.23], [3.18, 6.64, 28.23], [2.37, 5.35, 26.18], [2.39, 7.92, 26.14], [0.23, 14.37, 26.22], [0.23, 1.56, 26.23]], "largest_force_eV_per_A": 0.028}, "notes_on_the_results": {"known_limit": "Against measurements of liquid metals on crystals with a gap, this method's works of separation did worse than predicting no change. They are those of ideal, clean faces, and can be many times the measured ones, above all on diamond, SiC and nitrides. Our DFT code often warns that a k-mesh, which is shifted off Γ, lacks the crystal's symmetry. For 107 bulk crystals with that warning, the HSE06 gaps were within 0.1 eV of VASP's. Its effect on the slabs is untested. ", "warnings": ["In the slab of CuPN₂, the elements' potentials have shifted from the bulk's by amounts that differ by 0.26 eV, and their mean places its edges.", "Alone, the slab of CuPN₂ has states deep in its gap, as a face that isn't fully reconstructed does. Its bare levels, the dipole and the work may therefore be far from a real surface's, and so may the line-up where the crystals hardly bond.", "The Fermi level has reached r²SCAN's own valence band, whose carriers hold it back, so the barriers are less sure. The edges are read just behind the relaxed atoms.", "The joined cell has rearranged, moving an atom of Cu in CuPN₂ by 1.5 Å and an atom of Co in CoSn by 1.3 Å, and another search could end elsewhere.", "The crystals have begun to react or mix, and the values include that. These atoms have lost at least half of their shortest bonds to their own crystal, and are bonded to the other: 2 Cu of CuPN₂ (from N to Co)."]}, "run_times": ["structure search with the learned potential PET-MAD and D3 (182 atoms): 680 s on 16 vCPUs (AMD EPYC).", "r²SCAN+rVV10 potentials and edges of a bulk crystal in our DFT code (8 atoms): 6 s on 16 vCPUs (AMD EPYC).", "HSE06 band edges of a bulk crystal in our DFT code (8 atoms): 8 s on 16 vCPUs (AMD EPYC).", "r²SCAN+rVV10 relaxation of a slab in our DFT code, 5 runs (54 to 182 atoms): 33 to 334 s each on 16 vCPUs (AMD EPYC).", "r²SCAN+rVV10 single point of a slab in our DFT code, 5 runs (54 to 182 atoms): 48 to 964 s each on 16 vCPUs (AMD EPYC, Intel Xeon)."]}